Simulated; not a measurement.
{"series": "Pairs of N on a site of O with a defect on a site of Hf in polar orthorhombic HfO2, at the charge +2", "what_changes": "the partner", "about": "These values are gathered from the members' own records, and the series may have further members that aren't given here. A pair of members is compared in the methods that have both. The methods disagree on it if two put it in opposite orders, each by more than any stated margin, and it's otherwise too close to tell if one is within that margin. Signs are counted likewise. A percentage is null where the mean size is within the margin. Agreement between methods doesn't show that they're right.", "quantities": [{"quantity": "the relaxation volume with the Fermi level tied to the conduction band's edge, in Å³", "methods_and_checks": ["Plane-wave PAW DFT, from supercells' stresses, with each method on its own lattice. Against measurements, and as a share of their mean size, HSE06 missed the volumes of 12 dopants in Si, Ge, GaAs and diamond by 20% on average, the pressure shifts of 16 levels in Si, Ge, GaAs and InP by 19%, and the traceless dipoles of 6 defects in Si and diamond by 26%, with every clear sign right. Most of those levels' shifts are largely the band's own. No other host was checked, and so no oxide or nitride."], "members": [{"member": "La on a site of Hf", "HSE06": 18.6, "DD-r²SCAN": 19.0, "r²SCAN": 19.4}, {"member": "Mg on a site of Hf", "HSE06": 6.5, "DD-r²SCAN": 6.7, "r²SCAN": 6.9}, {"member": "Sc on a site of Hf", "HSE06": 6.6, "DD-r²SCAN": 7.1, "r²SCAN": 7.4}, {"member": "Y on a site of Hf", "HSE06": 14.8, "DD-r²SCAN": 15.3, "r²SCAN": 15.7}], "agreement": {"margin": 0.7, "all methods": {"on_each_member's_sign": {"agree": 4, "disagree": 0}, "on_each_pair's_order": {"agree": 5, "disagree": 0, "too_close_to_tell": 1}}, "DD-r²SCAN against HSE06": {"on_each_member's_sign": {"agree": 4, "disagree": 0}, "on_each_pair's_order": {"agree": 5, "disagree": 0, "too_close_to_tell": 1}, "mean_difference": 0.4, "mean_absolute_difference_as_percent_of_the_mean_size": 3.4, "mean_absolute_difference_in_changes_between_members_as_percent_of_their_mean_size": 2.2}, "r²SCAN against HSE06": {"on_each_member's_sign": {"agree": 4, "disagree": 0}, "on_each_pair's_order": {"agree": 5, "disagree": 0, "too_close_to_tell": 1}, "mean_difference": 0.725, "mean_absolute_difference_as_percent_of_the_mean_size": 6.2, "mean_absolute_difference_in_changes_between_members_as_percent_of_their_mean_size": 3.4}}}]}